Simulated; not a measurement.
{"title": "C dissolved in V, between its sites and at its vacancies", "series": ["C in elemental metals, at vacancies", "C in elemental metals, between the sites", "Light impurities in V, at vacancies", "Light impurities in V, between the sites"], "method": "Plane-wave PAW DFT in VASP 6.6.1, in a neutral periodic cell of the ideal crystal, of fixed size, with no spin–orbit coupling. The supercells have no spin, though PBEsol tested the guest's main structures for a moment. The learned potentials PET-OMat-S 1.0 and PET-MAD-S 1.6 proposed structures and shaped the optimiser's steps, and give none of the values. r²SCAN relaxed them with quicker settings: a coarse 2×2×2 k-mesh, a smearing of 0.2 eV, a cutoff of 400 eV, and softer PAW datasets, some with fewer semicore shells. Those also gave the guest's force constants, by central differences with the host held still. Its final energies are single points at 500 eV, with the recommended or harder datasets, on a 5×5×5 mesh in the coarse mesh's density (Harris's energy), extrapolated from a smearing of 0.1 eV to none. For those each structure was given any symmetry that it had within 0.1 Å, and stretched to those datasets' lattice, which was relaxed at 800 eV. r²SCAN+rVV10, PBEsol and RPBE gave single points at those structures on the coarse mesh, stretched to each one's own lattice (for r²SCAN+rVV10 only to first order, by the pressure), and take r²SCAN's correction for the mesh and its force constants. Each relaxed its own gases and elements.", "search": "Each potential relaxed the guest from starts all over the crystal and within 2.8 Å of each vacancy, and shook the lowest forms. r²SCAN screened the unlike low ones by single points, and relaxed the likeliest. A lower form can be missed, and the guest meets no other defect or guest. Twenty random cases were searched again, harder and from another seed but with the same potentials. They gave no lower interstitial, and one trap that was 0.04 eV lower. ", "definitions": "A solution energy is that of putting one guest atom in the crystal, in the lowest form found, and is positive where that costs energy. It's static unless it has the zero-point energies, of the guest and the gas alone. At a vacancy the guest may take the empty site or lie beside it, and the removed atom joins the host. A binding energy is that gained when an interstitial guest meets a vacancy that is already there. A solubility is the guests per host atom in equilibrium with 1 bar of each named gas, for an ideal gas and guests that don't meet. Above about −2 it only says how far the guest's activity must fall for the solution to be dilute, and any compound that the guest forms with the host would cap it. Values at a temperature count the guest's own harmonic vibrations and its equivalent places, but not the host's vibrations, expansion, melting or changes of phase, which can be worth a decade or two. A relaxation volume is the defect's swelling of the crystal at a fixed shape: the rise in the cell's pressure times its volume, over the bulk modulus for an even scaling of the perfect crystal. A free crystal's can differ much where the crystal is anisotropic or its atoms shift under pressure, and a small one even in sign. The strain energy is roughly what the even swelling would release, and hasn't been taken off.", "known_errors": "The main method was set against measurements of B, C, N or O in metals, few of which are the metals of chips: 4 heats of solution were off by 35% on average (0.32 eV, at worst 0.76, and 1 too high), and their changes between hosts by 29%, with the right sign in 3 of the 3 large ones; 3 heats of solution under −2 eV were off by 3% on average (0.18 eV, at worst 0.25, and 2 too high), and their changes between hosts by 15%, with the right sign in 2 of the 2 large ones; 3 solubilities were off by 1.6 decades on average (at worst 1.6, and 1 too high). That missed our marks for the heats of solution. Any other quantity here is unchecked. In tests, a still finer mesh moved solution and binding energies by up to 0.07 eV (6%) in eight cases, harder datasets at 600 eV by up to 0.04 eV (1%) in six, and a self-consistent density moved five solution energies by up to 0.03 eV (1%). Seventeen metals' vacancies were within 3% of a second program's. The fine mesh's own correction can be 0.6 eV (20 to 60%), so the other methods, which borrow it, aren't wholly independent. The cell's size wasn't tested. Relaxation volumes come from the coarse mesh, and were up to 12% off for five interstitials, and probably about 20% for copper's vacancy, though one doubtful test gave 50%.", "doubts": ["In tests with spin in another program, r²SCAN gave this crystal moments, alone or around a vacancy, which are probably an error of that functional. These runs leave them out."], "host": {"name": "V", "structure": "body-centred cubic", "space_group": "Im-3m (229)", "r²SCAN lattice constants, Å": [2.986, 2.986, 2.986], "r²SCAN bulk modulus, under a uniform stretch with no relaxation, GPa": 194, "supercell": "108 sites, about 13 Å or more from their images"}, "forms": {"as an interstitial": {"solution energy, eV": {"from diamond": {"static": {"r²SCAN": -1.25, "r²SCAN+rVV10": -1.24, "PBEsol": -1.04, "RPBE": -1.03}}, "from CH₄, leaving H₂": {"static": {"r²SCAN": 0.1, "r²SCAN+rVV10": -0.02, "PBEsol": 0.25, "RPBE": 0.42}, "with zero-point energies": {"r²SCAN": -0.45, "r²SCAN+rVV10": -0.57, "PBEsol": -0.28, "RPBE": -0.11}}}, "agreement": "r²SCAN, r²SCAN+rVV10, PBEsol and RPBE put the static solution energy from diamond from -1.25 to -1.03 eV, a spread of 18% of r²SCAN's value.", "log₁₀ of the solubility in this form": {"under CH₄ and H₂": {"100 °C": {"r²SCAN": 9.6, "r²SCAN+rVV10": 11.1, "PBEsol": 7.3, "RPBE": 4.9}, "400 °C": {"r²SCAN": 7.8, "r²SCAN+rVV10": 8.7, "PBEsol": 6.5, "RPBE": 5.2}, "800 °C": {"r²SCAN": 7.2, "r²SCAN+rVV10": 7.8, "PBEsol": 6.4, "RPBE": 5.6}}}, "r²SCAN's lowest form": {"form": "The guest lies 1.49 Å from the nearest site, which is one of V.", "guest's nearest atoms' distances, Å": {"V": [1.93, 1.93, 2.04, 2.04, 2.04, 2.04]}, "guest's Bader charge, e": -1.86, "guest's Bader volume, Å³": 10.4, "quanta of the guest's vibrations, meV": [72, 72, 96], "relaxation volume, Å³": 7.3, "strain energy of the fixed cell, eV": 0.02, "atoms around the guest (x y z from it, Å)": "V 1.93 0.00 0.00; V -1.93 0.00 0.00; V 0.00 -1.44 -1.44; V 0.00 1.44 -1.44; V 0.00 -1.44 1.44; V 0.00 1.44 1.44; V 1.52 0.00 -2.97; V 1.52 -2.97 0.00; V -1.52 2.97 0.00; V -1.52 0.00 2.97; V 1.52 2.97 0.00; V 1.52 0.00 2.97; V -1.52 0.00 -2.97; V -1.52 -2.97 0.00"}}, "at a vacancy": {"lone vacancy's formation energy, eV": {"r²SCAN": 2.6, "r²SCAN+rVV10": 2.69, "PBEsol": 2.57, "RPBE": 2.38}, "solution energy, with the making of the vacancy, eV": {"from diamond": {"static": {"r²SCAN": 0.99, "r²SCAN+rVV10": 1.08, "PBEsol": 1.15, "RPBE": 1.02}}, "from CH₄, leaving H₂": {"static": {"r²SCAN": 2.34, "r²SCAN+rVV10": 2.3, "PBEsol": 2.44, "RPBE": 2.47}, "with zero-point energies": {"r²SCAN": 1.79, "r²SCAN+rVV10": 1.75, "PBEsol": 1.9, "RPBE": 1.94}}}, "binding energy, eV": {"static": {"r²SCAN": 0.36, "r²SCAN+rVV10": 0.38, "PBEsol": 0.39, "RPBE": 0.33}, "with zero-point energies": {"r²SCAN": 0.36, "r²SCAN+rVV10": 0.38, "PBEsol": 0.39, "RPBE": 0.33}}, "agreement": "r²SCAN, r²SCAN+rVV10, PBEsol and RPBE put the static binding energy from 0.33 to 0.39 eV, a spread of 17% of r²SCAN's value.", "log₁₀ of the vacancies per host atom that would trap half of the guests": {"100 °C": {"r²SCAN": -5.8, "r²SCAN+rVV10": -6.0, "PBEsol": -6.2, "RPBE": -5.4}, "400 °C": {"r²SCAN": -3.6, "r²SCAN+rVV10": -3.8, "PBEsol": -3.8, "RPBE": -3.4}, "800 °C": {"r²SCAN": -2.6, "r²SCAN+rVV10": -2.7, "PBEsol": -2.8, "RPBE": -2.5}}, "log₁₀ of the solubility in this form, with vacancies in equilibrium": {"under CH₄ and H₂": {"100 °C": {"r²SCAN": -19.7, "r²SCAN+rVV10": -19.2, "PBEsol": -21.3, "RPBE": -21.8}, "400 °C": {"r²SCAN": -8.0, "r²SCAN+rVV10": -7.7, "PBEsol": -8.9, "RPBE": -9.2}, "800 °C": {"r²SCAN": -2.4, "r²SCAN+rVV10": -2.2, "PBEsol": -2.9, "RPBE": -3.1}}}, "in r²SCAN": {"form": "The guest lies 1.38 Å from the nearest site, which is one of V. Site with no atom of its own within 0.7 Å: V (3.5 Å from the guest).", "guest's nearest atoms' distances, Å": {"V": [1.96, 1.98, 2.02, 2.04, 2.04, 2.04]}, "guest's Bader charge, e": -1.85, "guest's Bader volume, Å³": 10.6, "quanta of the guest's vibrations, meV": [72, 74, 88], "relaxation volume, Å³": -0.5, "strain energy of the fixed cell, eV": 0.0, "atoms around the guest (x y z from it, Å)": "V 0.21 1.93 0.21; V -0.04 -1.97 -0.04; V -1.43 -0.04 -1.43; V 1.43 -0.29 1.43; V 1.43 -0.10 -1.45; V -1.45 -0.10 1.43; V 2.91 1.43 0.02; V 0.02 1.43 2.91; V -0.04 1.42 -2.99; V -2.99 1.42 -0.04; V 2.96 -1.65 -0.06; V -0.06 -1.65 2.96; V -0.04 -1.61 -3.01; V -3.01 -1.61 -0.04"}}}, "run_times": ["a perfect crystal, relaxed in r²SCAN in VASP, 4 runs (1 to 2 atoms): 53 to 103 s each on 32 vCPUs (AMD EPYC, Intel Xeon).", "a perfect crystal, relaxed in PBEsol in VASP, 3 runs (1 to 2 atoms): 34 to 49 s each on 32 vCPUs (AMD EPYC, Intel Xeon).", "a perfect crystal, relaxed in RPBE in VASP, 3 runs (1 to 2 atoms): 35 to 37 s each on 32 vCPUs (Intel Xeon).", "a perfect crystal, relaxed in r²SCAN+rVV10 in VASP, 3 runs (1 to 2 atoms): 68 to 111 s each on 32 vCPUs (AMD EPYC).", "a reference gas, relaxed in r²SCAN in VASP, with its vibrations, 2 runs (2 to 5 atoms): 197 to 443 s each on 16 vCPUs (AMD EPYC).", "a reference gas, relaxed in PBEsol in VASP, with its vibrations, 2 runs (2 to 5 atoms): 195 to 223 s each on 16 vCPUs (AMD EPYC).", "a reference gas, relaxed in RPBE in VASP, with its vibrations, 2 runs (2 to 5 atoms): 90 to 269 s each on 16 vCPUs (AMD EPYC, Intel Xeon).", "a reference gas, relaxed in r²SCAN+rVV10 in VASP, with its vibrations, 2 runs (2 to 5 atoms): 550 to 2,214 s each on 16 vCPUs (AMD EPYC).", "single points in r²SCAN and r²SCAN+rVV10 in VASP, with Bader charges by critic2, and r²SCAN's levels on the fine mesh, 5 runs (107 to 109 atoms): 4,660 to 9,792 s each on 32 vCPUs (AMD EPYC, Intel Xeon).", "a PBEsol single point in VASP, on the coarse mesh, 5 runs (107 to 109 atoms): 1,261 to 1,772 s each on 16 vCPUs (AMD EPYC).", "a RPBE single point in VASP, on the coarse mesh, 5 runs (107 to 109 atoms): 1,158 to 1,773 s each on 16 vCPUs (AMD EPYC, Intel Xeon).", "a search for forms and paths with the learned potential PET-OMat-S 1.0, which only proposes structures (109 atoms): 344 s on 8 vCPUs (AMD EPYC).", "a search for forms and paths with the learned potential PET-MAD-S 1.6, which only proposes structures (109 atoms): 389 s on 8 vCPUs (AMD EPYC).", "the choice of the next runs, with any further paths from the learned potential PET-OMat-S 1.0, 3 runs: 1 to 2 s each on 4 vCPUs (AMD EPYC).", "a r²SCAN single point in VASP, to screen a proposed structure, 9 runs (108 to 109 atoms): 1,179 to 2,438 s each on 16 vCPUs (AMD EPYC, Intel Xeon).", "a r²SCAN relaxation in VASP, with the guest's force constants, 3 runs (108 to 109 atoms): 2,353 to 4,605 s each on 32 vCPUs (AMD EPYC, Intel Xeon).", "a r²SCAN search for a saddle in VASP, with the guest's force constants and a descent to its ends (109 atoms): 7,015 s on 32 vCPUs (Intel Xeon).", "PBEsol single points in VASP, with and without spin, 3 runs (108 to 109 atoms): 2,965 to 3,638 s each on 16 vCPUs (AMD EPYC, Intel Xeon).", "a search for single sites' forms with the learned potential PET-MAD-S 1.6, which only proposes structures (107 atoms): 223 s on 4 vCPUs (AMD EPYC).", "a search for single sites' forms with the learned potential PET-OMat-S 1.0, which only proposes structures (107 atoms): 141 s on 4 vCPUs (AMD EPYC).", "a r²SCAN relaxation in VASP (107 atoms): 2,566 s on 32 vCPUs (AMD EPYC).", "a search for the guest's forms at a vacancy with the learned potential PET-OMat-S 1.0, which only proposes structures (108 atoms): 178 s on 8 vCPUs (AMD EPYC).", "a search for the guest's forms at a vacancy with the learned potential PET-MAD-S 1.6, which only proposes structures (108 atoms): 225 s on 8 vCPUs (AMD EPYC)."]}